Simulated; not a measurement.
{"property": "binding of a point defect to a dislocation", "host": "Ta", "host_structure": "bcc", "dislocation": "1/2⟨111⟩ edge dislocation", "burgers_vector": "1/2⟨111⟩, 2.84 Å long", "line": "⟨112⟩", "glide_plane": "{110}", "defect": "Zr in place of Ta", "series": ["Substitutes for Ta, and its vacancy, at the 1/2⟨111⟩ edge dislocation in Ta, by defect", "Zr in place of Ta at the dislocations of Ta, by dislocation", "Substitutional Zr at the 1/2⟨111⟩ edge dislocation in bcc elements, by host"], "definition": "The defect's energy in the perfect crystal less that at its best place found at the core, each over the same cell without it, so that a positive value means attraction. The defect is defined by the atoms added and removed, and may take any shape.", "cell": "A periodic cell of 414 atoms, 8.0 Å long along the line, has two straight dislocations of opposite sign. Each lies 20 Å from the nearest other, and the cell was strained to cancel its mean normal stresses across the line, which leaves shear stresses of up to 0.3 GPa. One dislocation takes the defect.", "method": "Plane-wave PAW DFT in our DFT code, at 0 K, with no vibrations or spin–orbit coupling. Every run has a cutoff of 330 eV (the middle of its fade, and below the program's default for many elements), with our DFT code's larger frozen core for Ta, and Gaussian smearing of 0.25 eV. PBEsol relaxed the structures, at its own lattice. The values in r²SCAN and RPBE are single points on those, scaled to each one's own volume. Each supercell's energy follows our DFT code's search for lower electronic states, magnetic ones included. The reference is a perfect supercell of 216 atoms with the same length along the line. Forces are under 0.02 eV/Å, with the atoms over 11 Å across the line from the defect held, on a 1×1×2 k-mesh that is shifted by a quarter step. Half-shifted meshes of 2×2×8 and 3×3×8 in the two cells, run from the same moments with no new search, change PBEsol's binding by -0.01 eV, which is added to each method's value. They also decide between places within 0.08 eV.", "search": "At the core the learned potential PET-MAD made 47 relaxations, from unlike sites and from random leaps. DFT relaxed 6 structures: the lowest of those and some sites picked for their strain or bonding. The perfect crystal was searched likewise, with 1 in DFT.", "known_errors": "This kind of calculation narrowly missed its check against measurements. r²SCAN gave 9 of 13 bindings within a factor of 1.5 (median error 18%), while H in Al, N in Fe, O in Ta and Ag in Al were 36 to 70% too weak. Differences between like cases had 13 of 16 signs right, but a median error of 53%, where 50% was allowed. That covers only the hosts Al, Fe, Ni, Cu, Ag, Ta and W. In a test with embedded-atom potentials, this cell bound a vacancy 8% more strongly in W and 2% more strongly in Fe than a cell over twice as wide. In 5 DFT repeats, a line at least half as long again changed the binding by 0.015 eV (3%) on average. In 11 random cases, a search twice as wide and from another seed changed none by over 0.03 eV (3%). On nine bindings in Al, Cu, Mo and W, eight of them in smaller cells, r²SCAN in VASP differed by 0.012 eV (2%) on average, and by at most 0.035 eV (9%). On 27 in Al, Nb and Ta it differed by 0.029 eV (4%) on average, and most for Fe, whose moments differed too: by 0.12 eV (14%) in Ta, and by 0.23 eV in Nb, where our DFT code found no binding. In 58 tests of r²SCAN, PBEsol and RPBE on small cells, these settings gave forces within 0.5% of those at 600 eV with the default cores.", "binding_energy_eV": {"PBEsol": 0.62, "r²SCAN": 0.64, "RPBE": 0.59}, "agreement": "All find attraction. They span 0.05 eV, or 8% of their mean size.", "by_place": {"about": "PBEsol's binding at each unlike place that it relaxed, on the relaxations' mesh, plus the finer meshes' change of the best place's binding. So the other rows can be 0.1 eV off.", "columns": ["x from the core's middle (Å)", "y", "the clean site's volume (% over the crystal's)", "nearest atoms", "binding (eV)"], "rows": [[-0.6, 1.8, 11.4, "14 Ta at 2.87–3.47 Å", 0.62], [0.5, 1.8, 11.5, "14 Ta at 2.87–3.47 Å", 0.62], [1.5, 1.8, 10.3, "14 Ta at 2.87–3.56 Å", 0.57], [-14.5, 0.0, -0.3, "14 Ta at 2.87–3.29 Å", -0.01, "between the dislocations"], [-1.7, -0.6, -3.3, "11 Ta at 2.61–3.25 Å", -0.02], [0.0, -3.1, -3.8, "14 Ta at 2.73–3.35 Å", -0.08]]}, "structures_in_PBEsol": {"about": "Of the main states. Atoms are given in Å from the guest, with z along the line, and at the core y normal to {110}. The crystal's nearest neighbours are 2.84 Å apart. A Löwdin charge depends on its basis, and suits only a comparison of the two places.", "clean_core": {"atoms_unlike_the_crystal's_by_common_neighbour_analysis_in_8.04_ang_of_line": {"other": 13}}, "at_the_core": {"ang_from_the_core's_middle": 1.8, "side": "away from the extra half-plane (stretched)", "clean_site's_Voronoi_volume_percent_over_the_crystal's": 11.4, "nearest_atoms": "14 Ta at 2.87–3.47 Å", "ang_off_its_site": 0.07, "host_atoms_that_moved_over_0.3_bonds": 0, "Lowdin_charge_e": 0.05, "moment_added_to_the_cell_muB": 0.0, "atoms": ["Zr 0.00 0.00 0.00", "Ta 1.05 2.31 -1.34", "Ta -1.01 2.33 1.36", "Ta -0.36 -2.48 -1.43", "Ta 0.50 -2.48 1.39", "Ta -1.16 0.00 -2.76", "Ta 1.17 -0.01 2.78", "Ta -3.25 0.14 -0.02", "Ta 3.29 0.08 0.07", "Ta -2.00 2.31 -1.35", "Ta 2.04 2.28 1.37", "Ta -2.09 -2.38 1.18", "Ta 2.22 0.03 -2.61", "Ta -2.19 0.06 2.64", "Ta 2.22 -2.41 -1.15", "Ta -2.94 -2.28 -1.47", "Ta 3.08 -2.34 1.51"]}, "in_the_perfect_crystal": {"nearest_atoms": "14 Ta at 2.89–3.29 Å", "ang_off_its_site": 0.0, "host_atoms_that_moved_over_0.3_bonds": 0, "Lowdin_charge_e": -0.04, "moment_added_to_the_cell_muB": 0.0, "atoms": ["Zr 0.00 0.00 0.00", "Ta -0.96 0.00 -2.72", "Ta 0.96 0.00 2.72", "Ta 0.96 -2.36 -1.36", "Ta -2.89 0.00 0.00", "Ta 2.89 0.00 0.00", "Ta -0.96 -2.36 1.36", "Ta 0.96 2.37 -1.36", "Ta -0.96 2.37 1.36", "Ta 1.90 0.00 -2.67", "Ta -1.90 0.00 2.68", "Ta -1.90 -2.33 -1.34", "Ta 1.90 2.33 1.34", "Ta -1.90 2.33 -1.34", "Ta 1.90 -2.33 1.34"]}}, "run_times": ["PBEsol relaxation of the host alone in the dipole's cell, with a search for lower electronic states, in our DFT code (414 atoms): 88 s on one H200.", "a search of a defect's sites and shapes, with the learned potential PET-MAD, 2 runs (216 to 414 atoms): 58 to 126 s each on 16 vCPUs (AMD EPYC).", "PBEsol relaxation of the defect in the dipole's cell, with a search for lower electronic states, in our DFT code, 6 runs (414 atoms): 86 to 97 s each on one H100.", "PBEsol single point of the host alone in the dipole's cell, on a finer mesh, in our DFT code (414 atoms): 34 s on one H100.", "PBEsol single point of the defect in the dipole's cell, on a finer mesh, in our DFT code, 3 runs (414 atoms): 33 s each on one H100.", "r²SCAN single point of the defect in the dipole's cell, with a search for lower electronic states, in our DFT code (414 atoms): 136 s on one H100.", "r²SCAN single point of the host alone in the dipole's cell, with a search for lower electronic states, in our DFT code (414 atoms): 118 s on one H100.", "RPBE single point of the defect in the dipole's cell, with a search for lower electronic states, in our DFT code (414 atoms): 74 s on one H100.", "RPBE single point of the host alone in the dipole's cell, with a search for lower electronic states, in our DFT code (414 atoms): 64 s on one H200.", "PBEsol relaxation of the host alone in the perfect supercell, with a search for lower electronic states, in our DFT code (216 atoms): 687 s on 16 vCPUs (AMD EPYC).", "PBEsol relaxation of the defect in the perfect supercell, with a search for lower electronic states, in our DFT code (216 atoms): 29 s on one H100.", "PBEsol single point of the host alone in the perfect supercell, on a finer mesh, in our DFT code (216 atoms): 20 s on one H200.", "PBEsol single point of the defect in the perfect supercell, on a finer mesh, in our DFT code (216 atoms): 22 s on one H100.", "r²SCAN single point of the defect in the perfect supercell, with a search for lower electronic states, in our DFT code (216 atoms): 40 s on one H100.", "r²SCAN single point of the host alone in the perfect supercell, with a search for lower electronic states, in our DFT code (216 atoms): 1,145 s on 16 vCPUs (AMD EPYC).", "RPBE single point of the defect in the perfect supercell, with a search for lower electronic states, in our DFT code (216 atoms): 25 s on one H100.", "RPBE single point of the host alone in the perfect supercell, with a search for lower electronic states, in our DFT code (216 atoms): 814 s on 16 vCPUs (AMD EPYC)."]}